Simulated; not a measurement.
{"material": "I4/mmm Th₂N₂Te(103) on P2₁/m HfSe₃(10-1)", "family": "junctions of semiconductors and insulators", "design": {"substrate": "HfSe3", "film": "Th2N2Te", "fit": 1}, "method": "One abrupt interface between two stoichiometric slabs in vacuum, at 0 K, with the film strained to the substrate. Indices are on the axes of each space group's standard setting. Each crystal was relaxed beforehand in r²SCAN+rVV10 in VASP. The learned potential PET-MAD ranked its faces and endings, and with D3 chose the arrangement, and but for magnetic metals and some other magnets set the film's thinning and inner displacements and each slab's far face, which DFT holds as they are. r²SCAN+rVV10 in our DFT code (PAW, 480 eV, dipole correction) relaxed up to 6 Å on each side of the interface, and the same atoms of each slab alone, for up to three pairs of endings. The values are those of the pair with the highest work of separation less the cost of its two cuts, which is the potential's less what the bare slabs gain in DFT. Band edges are those of the unstrained bulk crystals in HSE06, plus any spin–orbit shift from r²SCAN in VASP, lined up by the atoms' potentials in each slab's middle, and followed to the interface along any field there.", "check_against_measurements": {"summary": "The valence offsets were compared with published measurements on 103 pairs, whatever face was measured, and the conduction offsets on 40, many of them derived from measured gaps. They were 0.91 and 0.93 eV off (root mean square). Half of the valence offsets were within 0.38 eV, but 19 missed by over 1 eV, and the worst by 3.9 eV. Sorted afterwards, those with a face that is said to be made neutral by a partly filled plane, or with a warning of a field, did no better than predicting no change, and those with a gap of over 6 eV were about 1.2 eV off. The work and the dipole are unchecked. About a fifth of the library was added after this comparison: most of its magnets, ordered alloys and semimetals, every crystal of over 24 atoms, and those with Pr, Nd or a noble gas.", "properties": {"valence offset": {"bar": "missed, with a mean error in a change of 0.92 eV, against a bar of 0.35 and 1.76 for predicting no change", "least_change_taken_as_resolved": "0.95 eV"}, "conduction offset": {"bar": "missed, with a mean error in a change of 0.70 eV, against a bar of 0.35 and 1.42 for predicting no change", "least_change_taken_as_resolved": "0.95 eV"}}}, "known_limit": "Our DFT code often warns that a k-mesh, which is shifted off Γ, lacks the crystal's symmetry. For 107 bulk crystals with that warning, the HSE06 gaps were within 0.1 eV of VASP's. Its effect on the slabs is untested.", "warnings": ["Nothing tests how far the two crystals would react in time, or whether this interface could be grown. Other faces, endings or oxygen contents can give very different values."], "substrate": {"formula": "HfSe3", "space_group": "P2_1/m", "lattice_lengths_A": [5.377, 3.723, 9.495], "face": "(10-1)", "cells_in_the_ending": 1, "outer_planes_before_relaxing": "Se, Se₂ at 0.3 Å, Hf at 0.8 Å, Hf at 2.1 Å", "on_the_relaxed_bare_face": "each element's outermost atom lies at a depth of 0.0 Å for Se and 1.0 Å for Hf", "hse06_gap_eV": 0.83, "r2scan_rvv10_gap_without_spin_orbit_coupling_eV": 0.45, "spin_orbit_coupling_included": true, "bare_ionisation_energy_eV": 5.37, "bare_electron_affinity_eV": 4.54}, "film": {"formula": "Th2N2Te", "space_group": "I4/mmm", "lattice_lengths_A": [4.096, 4.096, 13.086], "face": "(103)", "cells_in_the_ending": 1, "outer_planes_before_relaxing": "N, Th₂Te at 0.7 Å, N at 1.5 Å, N at 3.0 Å", "on_the_relaxed_bare_face": "each element's outermost atom lies at a depth of 0.0 Å for N, 0.6 Å for Te and 0.6 Å for Th", "note": "The lattice lengths are the unstrained crystal's, and the bare levels the strained film's.", "hse06_gap_eV": 2.05, "r2scan_rvv10_gap_without_spin_orbit_coupling_eV": 1.98, "spin_orbit_coupling_included": true, "bare_ionisation_energy_eV": 4.42, "bare_electron_affinity_eV": 2.38}, "fit": "3 cells of Th₂N₂Te(103) on 3 of HfSe₃(10-1), with [33-1] along [111], in 114.9 Å² and 225 atoms; the film is strained by +3.8% and +0.4% in the plane and −1.6% along its normal", "values": {"valence_offset_eV": -0.36, "conduction_offset_eV": 0.86, "work_of_separation_J_per_m2": 0.84, "shortest_distance_across_A": 2.14, "interface_dipole_eV": -1.3, "alignment": "straddling (type I), with the lower conduction edge in HfSe₃ and the higher valence edge in HfSe₃"}, "standard_errors": {}, "definitions": {"valence_offset_eV": "The film's valence edge less the substrate's.", "conduction_offset_eV": "The film's conduction edge less the substrate's.", "work_of_separation_J_per_m2": "The energy to part the interface into two relaxed slabs, with the film still strained.", "shortest_distance_across_A": "The shortest distance between an atom of the substrate and one of the film.", "interface_dipole_eV": "How far joining raises the film's levels against the substrate's, from where a common vacuum level puts them."}, "search": ["the learned potential PET-MAD, with D3's dispersion, relaxed 32 placings, and has a work of separation of 0.82 J/m² for this one", "HfSe₃ ends, before relaxing and in one cell of its face, in Se, Se₂ at 0.3 Å, Hf at 0.8 Å, Hf at 2.1 Å", "Th₂N₂Te ends, before relaxing and in one cell of its face, in N, Th₂Te at 0.7 Å, N at 1.5 Å, N at 3.0 Å"], "other_endings": [], "bonding": "shortest distance across 2.14 Å (N–Hf, the film's atom first); contacts within 1.17 times their covalent radii and 0.7 Å of both atoms' shortest: N–Hf 0.9 per nm² at 2.14 Å, N–Se 0.9 per nm² at 2.19 Å, Te–Se 0.9 per nm² at 2.70 Å, Th–Se 7.0 per nm² at 3.03–3.65 Å", "structure": {"cell_A": [[3.723, 10.288, 0.0], [-11.169, 0.0, 0.0], [0.0, 0.0, 57.6]], "symbols": "Se Se Se Hf Hf Se Se Se Se Se Se Hf Hf Se Se Se Se Se Se Hf Hf Se Se Se Se Se Se Hf Hf Se Se Se Se Se Se Hf Hf Se Se Se Se Se Se Hf Hf Se Se Se Se Se Se Hf Hf Se Se Se Se Se Se Hf Hf Se Se Se Se Se Se Hf Hf Se Se Se Se Se Se Hf Hf Se Se Se Se Se Se Hf Hf Se Se Se Se Se Se Hf Hf Se Se Se Se Se Se Hf Hf Se Se Se Se Se Se Hf Hf Se Se Se Se Se Se Hf Hf Se Se Se N Th Te Th N N Th Te Th N N Th Te Th N N Th Te Th N N Th Te Th N N Th Te Th N N Th Te Th N N Th Te Th N N Th Te Th N N Th Te Th N N Th Te Th N N Th Te Th N N Th Te Th N N Th Te Th N N Th Te Th N N Th Te Th N N Th Te Th N N Th Te Th N N Th Te Th N N Th Te Th N N Th Te Th N", "substrate_atoms": 120, "positions_from_the_learned_potential_A": [[-6.51, 6.62, 7.03], [-4.65, 9.56, 7.35], [-6.52, 3.11, 7.24], [-4.66, 5.0, 8.01], [-6.52, 8.6, 9.09], [-4.66, 0.26, 9.49], [-6.51, 3.7, 9.53], [-4.65, 6.84, 10.0], [-6.52, 8.84, 12.01], [-4.65, 1.55, 12.34], [-6.52, 5.1, 12.35], [-4.65, 7.04, 12.8], [-6.52, 0.53, 14.07], [-4.65, 2.48, 14.52], [-6.52, 6.02, 14.53], [-4.65, 9.02, 14.86], [-6.52, 0.72, 16.93], [-4.65, 3.72, 17.26], [-6.52, 7.27, 17.27], [-4.65, 9.21, 17.72], [-6.52, 2.7, 18.99], [-4.65, 4.64, 19.44], [-6.52, 8.19, 19.45], [-4.65, 0.9, 19.79], [-6.52, 2.89, 21.85], [-4.65, 5.89, 22.18], [-6.52, 9.43, 22.19], [-4.65, 1.09, 22.64], [-6.52, 4.87, 23.91], [-4.65, 6.81, 24.36], [-6.52, 0.07, 24.37], [-4.65, 3.07, 24.71], [-6.51, 5.07, 26.78], [-4.82, 8.1, 27.34], [-6.48, 1.34, 27.11], [-4.67, 3.28, 27.5], [-6.57, 6.97, 29.22], [-4.42, 9.12, 29.44], [-6.55, 2.26, 29.27], [-4.52, 5.29, 29.59], [-2.79, 6.62, 7.03], [-0.93, 9.56, 7.35], [-2.8, 3.11, 7.24], [-0.93, 5.0, 8.01], [-2.79, 8.6, 9.09], [-0.93, 0.26, 9.49], [-2.79, 3.7, 9.53], [-0.93, 6.84, 10.0], [-2.79, 8.84, 12.01], [-0.93, 1.55, 12.34], [-2.79, 5.1, 12.35], [-0.93, 7.04, 12.8], [-2.79, 0.53, 14.07], [-0.93, 2.48, 14.52], [-2.79, 6.02, 14.53], [-0.93, 9.02, 14.86], [-2.79, 0.72, 16.93], [-0.93, 3.72, 17.26], [-2.79, 7.27, 17.27], [-0.93, 9.21, 17.72], [-2.79, 2.7, 18.99], [-0.93, 4.64, 19.44], [-2.79, 8.19, 19.45], [-0.93, 0.9, 19.79], [-2.79, 2.89, 21.85], [-0.93, 5.89, 22.18], [-2.79, 9.43, 22.19], [-0.93, 1.09, 22.64], [-2.79, 4.87, 23.91], [-0.93, 6.81, 24.36], [-2.79, 0.07, 24.37], [-0.93, 3.07, 24.71], [-2.79, 5.08, 26.72], [-0.88, 8.24, 27.11], [-2.73, 1.33, 27.15], [-0.95, 3.29, 27.58], [-2.69, 7.1, 28.61], [-0.87, 8.65, 29.93], [-2.93, 2.26, 29.32], [-0.96, 5.26, 29.59], [0.93, 6.62, 7.03], [2.79, 9.56, 7.35], [0.93, 3.11, 7.24], [-8.38, 5.0, 8.01], [0.93, 8.6, 9.09], [-8.38, 0.26, 9.49], [0.93, 3.7, 9.53], [-8.38, 6.84, 10.0], [0.93, 8.84, 12.01], [-8.38, 1.55, 12.34], [0.93, 5.1, 12.35], [-8.38, 7.04, 12.8], [-10.24, 0.53, 14.07], [-8.38, 2.48, 14.52], [0.93, 6.02, 14.53], [2.79, 9.02, 14.86], [-10.24, 0.72, 16.93], [-8.38, 3.72, 17.26], [0.93, 7.27, 17.27], [2.79, 9.21, 17.72], [0.93, 2.7, 18.99], [-8.38, 4.64, 19.44], [0.93, 8.19, 19.45], [-8.38, 0.9, 19.79], [0.93, 2.89, 21.85], [-8.38, 5.89, 22.18], [0.93, 9.43, 22.19], [-8.38, 1.09, 22.64], [0.93, 4.87, 23.91], [-8.38, 6.81, 24.36], [-10.24, 0.07, 24.37], [-8.38, 3.07, 24.71], [0.92, 5.05, 26.73], [-8.24, 8.0, 27.26], [-10.24, 1.31, 27.26], [-8.37, 3.28, 27.54], [0.9, 7.0, 28.63], [2.57, 9.08, 29.41], [-10.27, 2.36, 29.39], [-8.45, 5.2, 29.63], [-5.42, 5.17, 50.57], [-7.24, 3.85, 49.88], [-2.09, 7.32, 49.89], [-6.1, 7.31, 49.92], [-7.82, 6.05, 49.19], [-7.65, 3.56, 47.68], [-3.27, 9.09, 47.06], [-4.53, 5.74, 47.04], [-8.29, 5.71, 46.89], [-1.38, 7.86, 46.26], [-3.75, 8.78, 44.8], [-5.57, 7.51, 44.13], [-6.82, 4.1, 44.08], [-1.88, 7.5, 44.03], [-3.69, 6.24, 43.36], [-6.07, 7.17, 41.86], [-7.9, 5.91, 41.19], [-2.94, 9.35, 41.14], [-4.21, 5.89, 41.09], [-6.02, 4.64, 40.42], [-8.4, 5.56, 38.92], [-1.53, 7.73, 38.25], [-5.26, 7.74, 38.2], [-6.53, 4.28, 38.15], [-8.35, 3.03, 37.48], [-2.01, 7.38, 35.98], [-3.82, 6.09, 35.3], [-7.49, 6.1, 35.19], [-2.63, 9.6, 35.23], [-4.42, 8.27, 34.59], [-4.35, 5.79, 33.0], [-5.98, 4.52, 32.12], [1.16, 4.43, 32.64], [-4.79, 8.03, 32.33], [-6.59, 6.91, 31.34], [-2.94, 1.74, 50.57], [-4.76, 0.43, 49.88], [0.39, 3.89, 49.89], [-3.62, 3.88, 49.92], [-5.34, 2.62, 49.19], [-5.17, 0.14, 47.68], [-0.79, 5.66, 47.06], [-2.05, 2.31, 47.04], [-5.81, 2.28, 46.89], [1.1, 4.43, 46.26], [-1.27, 5.35, 44.8], [-3.09, 4.08, 44.13], [-4.34, 0.67, 44.08], [0.6, 4.07, 44.03], [-1.21, 2.81, 43.36], [-3.59, 3.74, 41.86], [-5.41, 2.48, 41.19], [-0.46, 5.92, 41.14], [-1.72, 2.46, 41.09], [-3.54, 1.21, 40.42], [-5.92, 2.13, 38.92], [0.95, 4.3, 38.25], [-2.78, 4.31, 38.2], [-4.05, 0.85, 38.15], [-2.14, 9.89, 37.48], [0.43, 3.93, 36.05], [-1.33, 2.66, 35.29], [-5.04, 2.65, 35.27], [-0.14, 6.1, 35.23], [-1.98, 4.83, 34.55], [-1.78, 2.3, 32.99], [-3.54, 1.03, 32.27], [-7.49, 1.07, 32.5], [-2.4, 4.5, 32.28], [-4.24, 3.13, 31.85], [-7.91, 8.6, 50.57], [1.44, 7.28, 49.88], [-8.3, 0.46, 49.89], [-1.14, 0.46, 49.92], [0.86, 9.48, 49.19], [1.04, 6.99, 47.68], [-9.48, 2.23, 47.06], [-7.02, 9.17, 47.04], [0.39, 9.14, 46.89], [-7.59, 1.0, 46.26], [-9.95, 1.92, 44.8], [-0.6, 0.66, 44.13], [1.87, 7.53, 44.08], [-8.09, 0.64, 44.03], [-6.17, 9.67, 43.36], [-1.11, 0.31, 41.86], [0.79, 9.34, 41.19], [-9.14, 2.49, 41.14], [-6.69, 9.32, 41.09], [2.67, 8.06, 40.42], [0.29, 8.99, 38.92], [-7.74, 0.87, 38.25], [-0.3, 0.88, 38.2], [2.15, 7.71, 38.15], [0.34, 6.46, 37.48], [-8.23, 0.51, 36.03], [-6.29, 9.51, 35.34], [1.16, 9.51, 35.26], [-8.83, 2.7, 35.22], [-10.64, 1.38, 34.57], [-6.74, 9.17, 33.06], [2.7, 7.93, 32.31], [-1.28, 7.93, 32.53], [0.13, 1.09, 32.31], [2.02, 10.0, 31.77]], "relaxed_positions_A": [[-6.51, 6.62, 7.03], [-4.65, 9.56, 7.35], [-6.52, 3.11, 7.24], [-4.66, 5.0, 8.01], [-6.52, 8.6, 9.09], [-4.66, 0.26, 9.49], [-6.51, 3.7, 9.53], [-4.65, 6.84, 10.0], [-6.52, 8.84, 12.01], [-4.65, 1.55, 12.34], [-6.52, 5.1, 12.35], [-4.65, 7.04, 12.8], [-6.52, 0.53, 14.07], [-4.65, 2.48, 14.52], [-6.52, 6.02, 14.53], [-4.65, 9.02, 14.86], [-6.52, 0.72, 16.93], [-4.65, 3.72, 17.26], [-6.52, 7.27, 17.27], [-4.65, 9.21, 17.72], [-6.52, 2.7, 18.99], [-4.65, 4.64, 19.44], [-6.52, 8.19, 19.45], [-4.65, 0.9, 19.79], [-6.52, 2.89, 21.85], [-4.65, 5.89, 22.18], [-6.52, 9.43, 22.19], [-4.65, 1.09, 22.64], [-6.52, 4.87, 23.91], [-4.65, 6.81, 24.36], [-6.52, 0.07, 24.37], [-4.65, 3.07, 24.71], [-6.51, 5.08, 26.79], [-4.82, 8.09, 27.33], [-6.47, 1.35, 27.13], [-4.67, 3.29, 27.52], [-6.59, 6.98, 29.19], [-4.46, 9.14, 29.45], [-6.59, 2.29, 29.28], [-4.51, 5.3, 29.59], [-2.79, 6.62, 7.03], [-0.93, 9.56, 7.35], [-2.8, 3.11, 7.24], [-0.93, 5.0, 8.01], [-2.79, 8.6, 9.09], [-0.93, 0.26, 9.49], [-2.79, 3.7, 9.53], [-0.93, 6.84, 10.0], [-2.79, 8.84, 12.01], [-0.93, 1.55, 12.34], [-2.79, 5.1, 12.35], [-0.93, 7.04, 12.8], [-2.79, 0.53, 14.07], [-0.93, 2.48, 14.52], [-2.79, 6.02, 14.53], [-0.93, 9.02, 14.86], [-2.79, 0.72, 16.93], [-0.93, 3.72, 17.26], [-2.79, 7.27, 17.27], [-0.93, 9.21, 17.72], [-2.79, 2.7, 18.99], [-0.93, 4.64, 19.44], [-2.79, 8.19, 19.45], [-0.93, 0.9, 19.79], [-2.79, 2.89, 21.85], [-0.93, 5.89, 22.18], [-2.79, 9.43, 22.19], [-0.93, 1.09, 22.64], [-2.79, 4.87, 23.91], [-0.93, 6.81, 24.36], [-2.79, 0.07, 24.37], [-0.93, 3.07, 24.71], [-2.79, 5.08, 26.71], [-0.9, 8.25, 27.11], [-2.7, 1.35, 27.18], [-0.94, 3.3, 27.58], [-2.7, 7.11, 28.61], [-0.92, 8.64, 29.95], [-3.01, 2.23, 29.39], [-0.95, 5.28, 29.55], [0.93, 6.62, 7.03], [2.79, 9.56, 7.35], [0.93, 3.11, 7.24], [-8.38, 5.0, 8.01], [0.93, 8.6, 9.09], [-8.38, 0.26, 9.49], [0.93, 3.7, 9.53], [-8.38, 6.84, 10.0], [0.93, 8.84, 12.01], [-8.38, 1.55, 12.34], [0.93, 5.1, 12.35], [-8.38, 7.04, 12.8], [-10.24, 0.53, 14.07], [-8.38, 2.48, 14.52], [0.93, 6.02, 14.53], [2.79, 9.02, 14.86], [-10.24, 0.72, 16.93], [-8.38, 3.72, 17.26], [0.93, 7.27, 17.27], [2.79, 9.21, 17.72], [0.93, 2.7, 18.99], [-8.38, 4.64, 19.44], [0.93, 8.19, 19.45], [-8.38, 0.9, 19.79], [0.93, 2.89, 21.85], [-8.38, 5.89, 22.18], [0.93, 9.43, 22.19], [-8.38, 1.09, 22.64], [0.93, 4.87, 23.91], [-8.38, 6.81, 24.36], [-10.24, 0.07, 24.37], [-8.38, 3.07, 24.71], [0.91, 5.06, 26.7], [-8.24, 8.05, 27.27], [-10.23, 1.33, 27.25], [-8.38, 3.31, 27.54], [0.94, 7.06, 28.6], [2.52, 9.15, 29.68], [-10.29, 2.37, 29.4], [-8.48, 5.22, 29.61], [-5.38, 5.07, 50.56], [-7.2, 3.75, 49.87], [-2.05, 7.21, 49.88], [-6.06, 7.21, 49.91], [-7.78, 5.94, 49.18], [-7.61, 3.46, 47.67], [-3.23, 8.98, 47.05], [-4.49, 5.63, 47.04], [-8.25, 5.61, 46.88], [-1.34, 7.75, 46.25], [-3.71, 8.67, 44.79], [-5.53, 7.41, 44.12], [-6.78, 3.99, 44.07], [-1.84, 7.39, 44.02], [-3.65, 6.14, 43.35], [-6.03, 7.06, 41.85], [-7.85, 5.8, 41.18], [-2.9, 9.24, 41.13], [-4.17, 5.78, 41.08], [-5.98, 4.53, 40.41], [-8.36, 5.46, 38.91], [-1.49, 7.62, 38.24], [-5.22, 7.64, 38.19], [-6.49, 4.18, 38.14], [-8.3, 2.92, 37.47], [-1.99, 7.26, 35.96], [-3.81, 5.95, 35.31], [-7.53, 6.0, 35.17], [-2.61, 9.48, 35.23], [-4.42, 8.14, 34.59], [-4.33, 5.65, 33.0], [-5.95, 4.4, 32.1], [1.18, 4.28, 32.57], [-4.79, 7.91, 32.33], [-6.58, 6.81, 31.33], [-2.9, 1.64, 50.56], [-4.72, 0.32, 49.87], [0.43, 3.78, 49.88], [-3.58, 3.78, 49.91], [-5.3, 2.52, 49.18], [-5.12, 0.03, 47.67], [-0.75, 5.56, 47.05], [-2.01, 2.2, 47.04], [-5.77, 2.18, 46.88], [1.14, 4.33, 46.25], [-1.22, 5.24, 44.79], [-3.05, 3.98, 44.12], [-4.29, 0.56, 44.07], [0.64, 3.96, 44.02], [-1.17, 2.71, 43.35], [-3.55, 3.64, 41.85], [-5.37, 2.37, 41.18], [-0.42, 5.81, 41.13], [-1.68, 2.36, 41.08], [-3.5, 1.1, 40.41], [-5.88, 2.03, 38.91], [0.99, 4.19, 38.24], [-2.74, 4.21, 38.19], [-4.01, 0.75, 38.14], [-2.1, 9.78, 37.47], [0.45, 3.82, 36.02], [-1.33, 2.52, 35.3], [-5.07, 2.56, 35.24], [-0.11, 5.97, 35.22], [-1.96, 4.69, 34.52], [-1.8, 2.14, 32.97], [-3.58, 0.93, 32.28], [-7.44, 0.91, 32.45], [-2.37, 4.37, 32.26], [-4.22, 3.04, 31.81], [-7.86, 8.5, 50.56], [1.49, 7.18, 49.87], [-8.26, 0.35, 49.88], [-1.1, 0.35, 49.91], [0.9, 9.37, 49.18], [1.08, 6.89, 47.67], [-9.44, 2.13, 47.05], [-6.98, 9.06, 47.04], [0.44, 9.04, 46.88], [-7.55, 0.9, 46.25], [-9.91, 1.81, 44.79], [-0.56, 0.55, 44.12], [1.91, 7.42, 44.07], [-8.05, 0.53, 44.02], [-6.13, 9.57, 43.35], [-1.07, 0.21, 41.85], [0.83, 9.23, 41.18], [-9.1, 2.38, 41.13], [-6.65, 9.21, 41.08], [2.71, 7.96, 40.41], [0.33, 8.89, 38.91], [-7.7, 0.76, 38.24], [-0.26, 0.78, 38.19], [2.19, 7.61, 38.14], [0.38, 6.35, 37.47], [-8.22, 0.4, 36.01], [-6.29, 9.39, 35.36], [1.13, 9.41, 35.19], [-8.8, 2.58, 35.2], [-10.64, 1.25, 34.56], [-6.76, 9.05, 33.05], [2.72, 7.74, 32.34], [-1.3, 7.78, 32.48], [0.14, 0.96, 32.32], [1.98, 9.84, 31.68]], "largest_force_eV_per_A": 0.119}, "run_times": ["structure search with the learned potential PET-MAD and D3 (225 atoms): 245 s on 16 vCPUs (AMD EPYC).", "r²SCAN+rVV10 potentials and edges of a bulk crystal in our DFT code, 2 runs (5 to 8 atoms): 4 to 6 s each on 16 vCPUs (AMD EPYC).", "HSE06 band edges of a bulk crystal in our DFT code, 2 runs (5 to 8 atoms): 9 to 15 s each on 16 vCPUs (AMD EPYC).", "r²SCAN+rVV10 relaxation of a slab in our DFT code, 3 runs (105 to 225 atoms): 140 to 2,736 s each on 16 vCPUs (AMD EPYC, Intel Xeon).", "r²SCAN+rVV10 single point of a slab in our DFT code, 3 runs (105 to 225 atoms): 88 to 418 s each on 16 vCPUs (AMD EPYC, Intel Xeon)."]}